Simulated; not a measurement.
{"series": "Adsorption of Si(OEt)4 on β-Si₃N₄(0001)", "what_changes": "how the surface is ended", "about": "These values are gathered from the members' own records, and the series may have further members that aren't given here. A pair of members is compared in the methods that have both. The methods disagree on it if two put it in opposite orders, each by more than any stated margin, and it's otherwise too close to tell if one is within that margin. Signs are counted likewise. A percentage is null where the mean size is within the margin. Agreement between methods doesn't show that they're right.", "quantities": [{"quantity": "adsorption energy, in eV", "methods_and_checks": ["Plane-wave PAW DFT, with one adsorbate in a periodic slab's cell. A learned potential proposed the poses, r²SCAN+rVV10 relaxed the best, and the other functionals took its lowest structure, which they relaxed again on metals and left as it was elsewhere, so another form may be lower in them. Each value is for the lowest structure found in which the adsorbate stays whole, counted from the clean slab and the free adsorbate, and is negative for binding. A member that reacted in every start, or in effect in its lowest structure, is missing. Reactions weren't searched for and no barrier was calculated, so a member with no remark on a lower product may be only metastable too. Members can also differ in their cell, as each one's coverage shows, and unlike surfaces in their slab's thickness and in how fully they're ended."], "members": [{"member": "bare β-Si₃N₄(0001)", "note": "0.7 per nm²; O bonded to the surface's Si at 1.65 Å, with 1 Si–O bond much stretched; counted from a metastable form of the clean slab; its class is unchecked against measurements; its own record has a doubt", "r²SCAN+rVV10": -5.48, "rev-vdW-DF2": -4.89, "RPBE-D3": -4.53, "HSE06-D3": -5.73, "ωB97M-V": -5.74}, {"member": "β-Si₃N₄(0001) with 6.0 F and 6.0 NH per nm²", "note": "0.7 per nm²; hydrogen-bonded; its class is unchecked against measurements", "r²SCAN+rVV10": -0.85, "rev-vdW-DF2": -0.71, "RPBE-D3": -0.73, "HSE06-D3": -0.86, "ωB97M-V": -0.91}, {"member": "β-Si₃N₄(0001) with 6.0 NH₂ and 6.0 NH per nm²", "note": "0.7 per nm²; hydrogen-bonded; its class is unchecked against measurements", "r²SCAN+rVV10": -0.84, "rev-vdW-DF2": -0.73, "RPBE-D3": -0.86, "HSE06-D3": -0.89, "ωB97M-V": -0.9}, {"member": "β-Si₃N₄(0001) with 6.0 OH and 6.0 NH per nm²", "note": "0.7 per nm²; hydrogen-bonded; counted from a metastable form of the clean slab; its class is unchecked against measurements", "r²SCAN+rVV10": -1.17, "rev-vdW-DF2": -1.01, "RPBE-D3": -0.95, "HSE06-D3": -1.16, "ωB97M-V": -1.26}], "agreement": {"margin": 0.05, "all methods": {"on_each_member's_sign": {"agree": 4, "disagree": 0}, "on_each_pair's_order": {"agree": 5, "disagree": 0, "too_close_to_tell": 1}}, "rev-vdW-DF2 against r²SCAN+rVV10": {"on_each_member's_sign": {"agree": 4, "disagree": 0}, "on_each_pair's_order": {"agree": 5, "disagree": 0, "too_close_to_tell": 1}, "mean_difference": 0.25, "mean_absolute_difference_as_percent_of_the_mean_size": 12.0, "mean_absolute_difference_in_changes_between_members_as_percent_of_their_mean_size": 10.3}, "RPBE-D3 against r²SCAN+rVV10": {"on_each_member's_sign": {"agree": 4, "disagree": 0}, "on_each_pair's_order": {"agree": 5, "disagree": 0, "too_close_to_tell": 1}, "mean_difference": 0.318, "mean_absolute_difference_as_percent_of_the_mean_size": 15.7, "mean_absolute_difference_in_changes_between_members_as_percent_of_their_mean_size": 21.1}, "HSE06-D3 against r²SCAN+rVV10": {"on_each_member's_sign": {"agree": 4, "disagree": 0}, "on_each_pair's_order": {"agree": 5, "disagree": 0, "too_close_to_tell": 1}, "mean_difference": -0.075, "mean_absolute_difference_as_percent_of_the_mean_size": 3.8, "mean_absolute_difference_in_changes_between_members_as_percent_of_their_mean_size": 5.8}, "ωB97M-V against r²SCAN+rVV10": {"on_each_member's_sign": {"agree": 4, "disagree": 0}, "on_each_pair's_order": {"agree": 5, "disagree": 0, "too_close_to_tell": 1}, "mean_difference": -0.117, "mean_absolute_difference_as_percent_of_the_mean_size": 5.6, "mean_absolute_difference_in_changes_between_members_as_percent_of_their_mean_size": 4.4}}}]}